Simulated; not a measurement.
{"material": "Pm-3m CsPbBr₃(100) on P-4m2 AlGaAs₂(100) [zincblende (110)]", "family": "junctions of semiconductors and insulators", "design": {"substrate": "AlGaAs2", "film": "CsPbBr3 Pm-3m", "fit": 1}, "method": "One abrupt interface between two stoichiometric slabs in vacuum, at 0 K, with the film strained to the substrate. Indices are on the axes of each space group's standard setting. Each crystal was relaxed beforehand in r²SCAN+rVV10 in VASP. The learned potential PET-MAD ranked its faces and endings, and with D3 chose the arrangement, and but for magnetic metals and some other magnets set the film's thinning and inner displacements and each slab's far face, which DFT holds as they are. r²SCAN+rVV10 in our DFT code (PAW, 480 eV, dipole correction) relaxed up to 6 Å on each side of the interface, and the same atoms of each slab alone, for up to three pairs of endings. The values are those of the pair with the highest work of separation less the cost of its two cuts, which is the potential's less what the bare slabs gain in DFT. Band edges are those of the unstrained bulk crystals in HSE06, plus any spin–orbit shift, lined up by the atoms' potentials in each slab's middle, and followed to the interface along any field there. The spin–orbit shifts of CsPbBr₃ are HSE06's own, on that build. They're how far the whole zone's edges move, against the mean potential, when the coupling is turned on. The spin–orbit shifts of AlGaAs₂ are from r²SCAN in VASP.", "check_against_measurements": {"summary": "The valence offsets were compared with published measurements on 103 pairs, whatever face was measured, and the conduction offsets on 40, many of them derived from measured gaps. They were 0.91 and 0.93 eV off (root mean square). Half of the valence offsets were within 0.38 eV, but 19 missed by over 1 eV, and the worst by 3.9 eV. Sorted afterwards, those with a face that is said to be made neutral by a partly filled plane, or with a warning of a field, did no better than predicting no change, and those with a gap of over 6 eV were about 1.2 eV off. The work and the dipole are unchecked. About a fifth of the library was added after this comparison: most of its magnets, ordered alloys and semimetals, every crystal of over 24 atoms, and those with Pr, Nd or a noble gas.", "properties": {"valence offset": {"bar": "missed, with a mean error in a change of 0.92 eV, against a bar of 0.35 and 1.76 for predicting no change", "least_change_taken_as_resolved": "0.95 eV"}, "conduction offset": {"bar": "missed, with a mean error in a change of 0.70 eV, against a bar of 0.35 and 1.42 for predicting no change", "least_change_taken_as_resolved": "0.95 eV"}}}, "warnings": ["Under this face, AlGaAs₂'s ordered cell has planes with unlike shares of Ga and Al, where a random alloy's are alike. So its bare levels and the values belong to this ordering and ending, and needn't be the alloy's.", "AlGaAs₂ is a small ordered cell, which stands for a crystal whose mixed atoms are usually disordered. Its gap and band edges may differ from a random one's by a few tenths of an eV.", "Nothing tests how far the two crystals would react in time, or whether this interface could be grown. Other faces, endings or oxygen contents can give very different values."], "caution": "Some of these results are doubtful; see the notes after them.", "substrate": {"formula": "AlGaAs2", "space_group": "P-4m2", "lattice_lengths_A": [3.996, 3.996, 5.672], "face": "(100)", "cells_in_the_ending": 1, "outer_planes_before_relaxing": "AlAs, GaAs at 2.0 Å", "on_the_relaxed_bare_face": "each element's outermost atom lies at a depth of 0.0 Å for As, 0.7 Å for Al and 2.1 Å for Ga", "hse06_gap_eV": 1.75, "r2scan_rvv10_gap_without_spin_orbit_coupling_eV": 1.46, "spin_orbit_coupling_included": true, "bare_ionisation_energy_eV": 5.4, "bare_electron_affinity_eV": 3.65}, "film": {"formula": "CsPbBr3", "space_group": "Pm-3m", "lattice_lengths_A": [5.88, 5.88, 5.88], "face": "(100)", "cells_in_the_ending": 1, "outer_planes_before_relaxing": "PbBr₂, CsBr at 2.9 Å", "on_the_relaxed_bare_face": "each element's outermost atom lies at a depth of 0.0 Å for Pb, 0.3 Å for Br and 2.8 Å for Cs", "note": "The lattice lengths are the unstrained crystal's, and the bare levels the strained film's.", "hse06_gap_eV": 0.8, "r2scan_rvv10_gap_without_spin_orbit_coupling_eV": 1.89, "spin_orbit_coupling_included": true, "bare_ionisation_energy_eV": 4.89, "bare_electron_affinity_eV": 4.09}, "fit": "2 cells of CsPbBr₃(100) on 3 of AlGaAs₂(100), with [010] along [001], in 68.0 Å² and 112 atoms; the film is strained by +1.9% and −3.5% in the plane and +0.6% along its normal", "values": {"valence_offset_eV": -0.42, "conduction_offset_eV": -1.37, "work_of_separation_J_per_m2": 0.79, "shortest_distance_across_A": 2.4, "interface_dipole_eV": -0.94, "alignment": "staggered (type II), with the lower conduction edge in CsPbBr₃ and the higher valence edge in AlGaAs₂"}, "standard_errors": {}, "definitions": {"valence_offset_eV": "The film's valence edge less the substrate's.", "conduction_offset_eV": "The film's conduction edge less the substrate's.", "work_of_separation_J_per_m2": "The energy to part the interface into two relaxed slabs, with the film still strained.", "shortest_distance_across_A": "The shortest distance between an atom of the substrate and one of the film.", "interface_dipole_eV": "How far joining raises the film's levels against the substrate's, from where a common vacuum level puts them."}, "search": ["the learned potential PET-MAD, with D3's dispersion, relaxed 32 placings of 4 pairs of endings, and has a work of separation of 0.76 J/m² for this one", "AlGaAs₂ ends, before relaxing and in one cell of its face, in AlAs, GaAs at 2.0 Å", "CsPbBr₃ ends, before relaxing and in one cell of its face, in PbBr₂, CsBr at 2.9 Å", "AlGaAs₂'s indices are on its ordered cell's axes, and its (100) is the (110) face of its parent zincblende"], "other_endings": null, "bonding": "shortest distance across 2.40 Å (Br–Al, the film's atom first); contacts within 1.17 times their covalent radii and 0.7 Å of both atoms' shortest: Br–Al 4.4 per nm² at 2.40–2.53 Å, Pb–As 2.9 per nm² at 2.83–2.86 Å", "structure": {"cell_A": [[0.0, 5.672, 0.0], [-11.988, 0.0, 0.0], [0.0, 0.0, 60.48]], "symbols": "Ga As Al As Ga As Al As Ga As Al As Ga As Al As Ga As Al As Ga As Al As Ga As Al As Ga As Al As Ga As Al As Ga As Al As Ga As Al As Ga As Al As Ga As Al As Ga As Al As Ga As Al As Ga As Al As Ga As Al As Ga As Al As Cs Br Pb Br Br Cs Br Pb Br Br Cs Br Pb Br Br Cs Br Pb Br Br Cs Br Pb Br Br Cs Br Pb Br Br Cs Br Pb Br Br Cs Br Pb Br Br", "substrate_atoms": 72, "positions_from_the_learned_potential_A": [[-7.99, 5.25, 8.11], [-6.0, 4.08, 7.42], [-5.99, 2.85, 9.55], [-7.99, 1.43, 9.67], [-7.99, 5.65, 11.67], [-5.99, 4.22, 11.63], [-5.99, 2.84, 13.65], [-7.99, 1.42, 13.65], [-7.99, 0.0, 15.65], [-5.99, 4.25, 15.65], [-5.99, 2.84, 17.64], [-7.99, 1.42, 17.64], [-7.99, 0.0, 19.64], [-5.99, 4.25, 19.64], [-5.99, 2.84, 21.64], [-7.99, 1.42, 21.64], [-7.99, 0.0, 23.64], [-5.99, 4.25, 23.64], [-6.0, 2.84, 25.65], [-7.98, 1.42, 25.63], [-7.97, 0.06, 27.69], [-6.02, 4.23, 27.68], [-6.1, 2.69, 29.58], [-8.04, 1.24, 29.82], [-4.0, 5.25, 8.11], [-2.0, 4.08, 7.42], [-2.0, 2.85, 9.55], [-4.0, 1.43, 9.67], [-3.99, 5.65, 11.67], [-2.0, 4.22, 11.63], [-2.0, 2.84, 13.65], [-4.0, 1.42, 13.65], [-4.0, 0.0, 15.65], [-2.0, 4.25, 15.65], [-2.0, 2.84, 17.64], [-4.0, 1.42, 17.64], [-4.0, 0.0, 19.64], [-2.0, 4.25, 19.64], [-2.0, 2.84, 21.64], [-4.0, 1.42, 21.64], [-4.0, 0.0, 23.64], [-2.0, 4.25, 23.64], [-2.0, 2.82, 25.61], [-4.01, 1.42, 25.64], [-4.02, 5.63, 27.63], [-1.99, 4.25, 27.59], [-1.99, 2.74, 29.46], [-4.01, 1.4, 29.61], [-0.0, 5.25, 8.11], [-9.99, 4.08, 7.42], [-9.99, 2.85, 9.55], [-0.0, 1.43, 9.67], [-11.98, 5.65, 11.67], [-9.99, 4.22, 11.63], [-9.99, 2.84, 13.65], [0.0, 1.42, 13.65], [0.0, 0.0, 15.65], [-9.99, 4.25, 15.65], [-9.99, 2.84, 17.64], [0.0, 1.42, 17.64], [0.0, 0.0, 19.64], [-9.99, 4.25, 19.64], [-9.99, 2.84, 21.64], [0.0, 1.42, 21.64], [0.0, 0.0, 23.64], [-9.99, 4.25, 23.64], [-9.98, 2.83, 25.62], [-11.98, 1.43, 25.63], [-11.97, 5.65, 27.61], [-9.95, 4.29, 27.58], [-9.91, 2.7, 29.38], [-11.96, 1.39, 29.59], [-1.32, 3.84, 52.41], [-10.33, 0.99, 53.06], [-10.32, 1.0, 50.15], [-10.34, 3.84, 49.9], [-1.33, 1.0, 49.96], [-1.32, 3.84, 47.07], [-10.31, 1.0, 47.07], [-10.31, 1.0, 44.11], [-10.31, 3.84, 44.11], [-1.32, 1.0, 44.11], [-1.32, 3.84, 41.16], [-10.31, 1.0, 41.16], [-10.31, 1.0, 38.2], [-10.31, 3.84, 38.2], [-1.32, 1.0, 38.2], [-1.31, 3.87, 35.81], [-9.82, 0.97, 35.24], [-10.77, 0.85, 32.14], [-9.91, 3.74, 31.68], [-1.3, 1.07, 33.63], [-7.32, 3.84, 52.41], [-4.34, 0.99, 53.06], [-4.32, 1.0, 50.15], [-4.35, 3.84, 49.9], [-7.32, 1.0, 49.96], [-7.32, 3.84, 47.07], [-4.32, 1.0, 47.07], [-4.32, 1.0, 44.11], [-4.32, 3.84, 44.11], [-7.32, 1.0, 44.11], [-7.32, 3.84, 41.16], [-4.32, 1.0, 41.16], [-4.32, 1.0, 38.2], [-4.32, 3.84, 38.2], [-7.32, 1.0, 38.2], [-7.34, 3.81, 35.57], [-4.82, 1.05, 35.24], [-3.91, 0.3, 32.23], [-1.88, 4.0, 31.5], [-6.0, 3.8, 31.76]], "relaxed_positions_A": [[-7.99, 5.25, 8.11], [-6.0, 4.08, 7.42], [-5.99, 2.85, 9.55], [-7.99, 1.43, 9.67], [-7.99, 5.65, 11.67], [-5.99, 4.22, 11.63], [-5.99, 2.84, 13.65], [-7.99, 1.42, 13.65], [-7.99, 0.0, 15.65], [-5.99, 4.25, 15.65], [-5.99, 2.84, 17.64], [-7.99, 1.42, 17.64], [-7.99, 0.0, 19.64], [-5.99, 4.25, 19.64], [-5.99, 2.84, 21.64], [-7.99, 1.42, 21.64], [-7.99, 0.0, 23.64], [-5.99, 4.25, 23.64], [-6.0, 2.84, 25.65], [-7.98, 1.41, 25.64], [-7.97, 0.06, 27.7], [-6.02, 4.23, 27.68], [-6.11, 2.68, 29.59], [-8.04, 1.22, 29.84], [-4.0, 5.25, 8.11], [-2.0, 4.08, 7.42], [-2.0, 2.85, 9.55], [-4.0, 1.43, 9.67], [-3.99, 5.65, 11.67], [-2.0, 4.22, 11.63], [-2.0, 2.84, 13.65], [-4.0, 1.42, 13.65], [-4.0, 0.0, 15.65], [-2.0, 4.25, 15.65], [-2.0, 2.84, 17.64], [-4.0, 1.42, 17.64], [-4.0, 0.0, 19.64], [-2.0, 4.25, 19.64], [-2.0, 2.84, 21.64], [-4.0, 1.42, 21.64], [-4.0, 0.0, 23.64], [-2.0, 4.25, 23.64], [-2.0, 2.81, 25.62], [-4.01, 1.4, 25.65], [-4.02, 5.63, 27.64], [-1.99, 4.26, 27.6], [-1.99, 2.74, 29.48], [-4.01, 1.4, 29.61], [-0.0, 5.25, 8.11], [-9.99, 4.08, 7.42], [-9.99, 2.85, 9.55], [-0.0, 1.43, 9.67], [-11.98, 5.65, 11.67], [-9.99, 4.22, 11.63], [-9.99, 2.84, 13.65], [0.0, 1.42, 13.65], [0.0, 0.0, 15.65], [-9.99, 4.25, 15.65], [-9.99, 2.84, 17.64], [0.0, 1.42, 17.64], [0.0, 0.0, 19.64], [-9.99, 4.25, 19.64], [-9.99, 2.84, 21.64], [0.0, 1.42, 21.64], [0.0, 0.0, 23.64], [-9.99, 4.25, 23.64], [-9.97, 2.83, 25.62], [-11.98, 1.42, 25.63], [-11.97, 5.65, 27.62], [-9.95, 4.3, 27.59], [-9.9, 2.7, 29.38], [-11.96, 1.39, 29.6], [-1.33, 3.87, 52.4], [-10.33, 1.03, 53.05], [-10.32, 1.04, 50.14], [-10.35, 3.87, 49.89], [-1.33, 1.03, 49.94], [-1.33, 3.87, 47.06], [-10.32, 1.04, 47.06], [-10.32, 1.04, 44.1], [-10.32, 3.87, 44.1], [-1.33, 1.04, 44.1], [-1.33, 3.87, 41.15], [-10.32, 1.04, 41.15], [-10.32, 1.04, 38.19], [-10.32, 3.87, 38.19], [-1.33, 1.04, 38.19], [-1.31, 3.89, 35.78], [-9.85, 1.0, 35.25], [-10.79, 0.83, 32.14], [-9.9, 3.71, 31.7], [-1.31, 1.09, 33.62], [-7.32, 3.87, 52.4], [-4.34, 1.03, 53.05], [-4.33, 1.04, 50.14], [-4.35, 3.87, 49.89], [-7.32, 1.03, 49.94], [-7.32, 3.87, 47.06], [-4.32, 1.04, 47.06], [-4.32, 1.04, 44.1], [-4.32, 3.87, 44.1], [-7.32, 1.04, 44.1], [-7.32, 3.87, 41.15], [-4.32, 1.04, 41.15], [-4.32, 1.04, 38.19], [-4.32, 3.87, 38.19], [-7.32, 1.04, 38.19], [-7.34, 3.85, 35.58], [-4.81, 1.09, 35.25], [-3.93, 0.3, 32.22], [-1.87, 4.02, 31.51], [-5.99, 3.78, 31.77]], "largest_force_eV_per_A": 0.025}, "notes_on_the_results": {"warnings": ["Alone, the slab of CsPbBr₃ carries a field, by which its bare levels were moved 0.12 eV.", "The joined cell has rearranged, moving an atom of Br in CsPbBr₃ by 3.1 Å, and another search could end elsewhere.", "The crystals have begun to react or mix, and the values include that. These atoms have lost at least half of their shortest bonds to their own crystal, and are bonded to the other: 2 Br of CsPbBr₃ (from Pb to Al).", "The comparison with measurements had no search of the whole zone, and took every spin–orbit shift from r²SCAN, so it doesn't test how the edges of CsPbBr₃ are found here."], "why_null": "Values of other_endings that aren't known to be sound are left out."}, "run_times": ["structure search with the learned potential PET-MAD and D3 (112 atoms): 240 s on 16 vCPUs (AMD EPYC).", "r²SCAN+rVV10 potentials and edges of a bulk crystal in our DFT code, 2 runs (4 to 5 atoms): 4 to 7 s each on 16 vCPUs (AMD EPYC, Intel Xeon).", "HSE06 band edges of a bulk crystal in our DFT code, 2 runs (4 to 5 atoms): 9 s each on 16 vCPUs (AMD EPYC).", "r²SCAN+rVV10 relaxation of a slab in our DFT code, 7 runs (40 to 112 atoms): 33 to 606 s each on 16 vCPUs (AMD EPYC, Intel Xeon).", "r²SCAN+rVV10 single point of a slab in our DFT code, 7 runs (40 to 112 atoms): 19 to 152 s each on 16 vCPUs (AMD EPYC, Intel Xeon).", "HSE06 band edges of AlGaAs₂, at listed points and over the zone, in our DFT code (4 atoms): 11 s on 16 vCPUs (AMD EPYC).", "HSE06 band edges of CsPbBr₃, at listed points and over the zone, in our DFT code (5 atoms): 12 s on 16 vCPUs (Intel Xeon).", "HSE06 band edges of CsPbBr₃ over the zone, without and with spin–orbit coupling, each started from r²SCAN, in our DFT code (5 atoms): 129 s on 16 vCPUs (Intel Xeon)."]}